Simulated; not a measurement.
{"material": "P4₂/mnm GeO₂(100) on P4/nmm LaOF(001)", "family": "junctions of semiconductors and insulators", "design": {"substrate": "LaOF", "film": "GeO2", "fit": 1}, "method": "One abrupt interface between two stoichiometric slabs in vacuum, at 0 K, with the film strained to the substrate. Indices are on the axes of each space group's standard setting. Each crystal was relaxed beforehand in r²SCAN+rVV10 in VASP. The learned potential PET-MAD ranked its faces and endings, and with D3 chose the arrangement, and but for magnetic metals and some other magnets set the film's thinning and inner displacements and each slab's far face, which DFT holds as they are. r²SCAN+rVV10 in our DFT code (PAW, 480 eV, dipole correction) relaxed up to 6 Å on each side of the interface, and the same atoms of each slab alone, for up to three pairs of endings. The values are those of the pair with the highest work of separation less the cost of its two cuts, which is the potential's less what the bare slabs gain in DFT. Band edges are those of the unstrained bulk crystals in HSE06, plus any spin–orbit shift from r²SCAN in VASP, lined up by the atoms' potentials in each slab's middle, and followed to the interface along any field there.", "check_against_measurements": {"summary": "The valence offsets were compared with published measurements on 103 pairs, whatever face was measured, and the conduction offsets on 40, many of them derived from measured gaps. They were 0.91 and 0.93 eV off (root mean square). Half of the valence offsets were within 0.38 eV, but 19 missed by over 1 eV, and the worst by 3.9 eV. Sorted afterwards, those with a face that is said to be made neutral by a partly filled plane, or with a warning of a field, did no better than predicting no change, and those with a gap of over 6 eV were about 1.2 eV off. The work and the dipole are unchecked. About a fifth of the library was added after this comparison: most of its magnets, ordered alloys and semimetals, every crystal of over 24 atoms, and those with Pr, Nd or a noble gas.", "properties": {"valence offset": {"bar": "missed, with a mean error in a change of 0.92 eV, against a bar of 0.35 and 1.76 for predicting no change", "least_change_taken_as_resolved": "0.95 eV"}, "conduction offset": {"bar": "missed, with a mean error in a change of 0.70 eV, against a bar of 0.35 and 1.42 for predicting no change", "least_change_taken_as_resolved": "0.95 eV"}}}, "warnings": ["Nothing tests how far the two crystals would react in time, or whether this interface could be grown. Other faces, endings or oxygen contents can give very different values."], "caution": "Some of these results are doubtful; see the notes after them.", "substrate": {"formula": "LaOF", "space_group": "P4/nmm", "lattice_lengths_A": [4.059, 4.059, 5.797], "face": "(001)", "cells_in_the_ending": 1, "outer_planes_before_relaxing": "F, La at 1.6 Å, O₂ at 2.9 Å (the cut goes through a plane of F₂, and leaves it partly filled, with F)", "on_the_relaxed_bare_face": "each element's outermost atom lies at a depth of 0.0 Å for F, 1.3 Å for La and 2.5 Å for O", "hse06_gap_eV": 6.39, "r2scan_rvv10_gap_without_spin_orbit_coupling_eV": 5.02, "spin_orbit_coupling_included": true, "bare_ionisation_energy_eV": 7.66, "bare_electron_affinity_eV": 1.26}, "film": {"formula": "GeO2", "space_group": "P4_2/mnm", "lattice_lengths_A": [4.4, 4.4, 2.875], "face": "(100)", "cells_in_the_ending": 1, "outer_planes_before_relaxing": "O, Ge at 0.9 Å, O at 1.7 Å, O at 2.2 Å", "on_the_relaxed_bare_face": "each element's outermost atom lies at a depth of 0.0 Å for O and 1.0 Å for Ge", "note": "The lattice lengths are the unstrained crystal's, and the bare levels the strained film's.", "hse06_gap_eV": 3.75, "r2scan_rvv10_gap_without_spin_orbit_coupling_eV": 2.51, "spin_orbit_coupling_included": true, "bare_ionisation_energy_eV": 9.53, "bare_electron_affinity_eV": 5.78}, "fit": "4 cells of GeO₂(100) on 3 of LaOF(001), with [001] along [110], in 49.4 Å² and 168 atoms; the film is strained by −0.2% and −2.1% in the plane and +1.2% along its normal", "values": {"valence_offset_eV": -0.01, "conduction_offset_eV": -2.66, "work_of_separation_J_per_m2": 1.46, "shortest_distance_across_A": 1.88, "interface_dipole_eV": 1.85, "alignment": "between types I and II, as the two valence edges are nearly level"}, "standard_errors": {}, "definitions": {"valence_offset_eV": "The film's valence edge less the substrate's.", "conduction_offset_eV": "The film's conduction edge less the substrate's.", "work_of_separation_J_per_m2": "The energy to part the interface into two relaxed slabs, with the film still strained.", "shortest_distance_across_A": "The shortest distance between an atom of the substrate and one of the film.", "interface_dipole_eV": "How far joining raises the film's levels against the substrate's, from where a common vacuum level puts them."}, "search": ["the learned potential PET-MAD, with D3's dispersion, relaxed 32 placings, and has a work of separation of 1.46 J/m² for this one", "LaOF ends, before relaxing and in one cell of its face, in F, La at 1.6 Å, O₂ at 2.9 Å (the cut goes through a plane of F₂, and leaves it partly filled, with F)", "GeO₂ ends, before relaxing and in one cell of its face, in O, Ge at 0.9 Å, O at 1.7 Å, O at 2.2 Å"], "other_endings": [], "bonding": "shortest distance across 1.88 Å (Ge–F, the film's atom first); contacts within 1.17 times their covalent radii and 0.7 Å of both atoms' shortest: Ge–F 6.1 per nm² at 1.88–1.94 Å, O–La 8.1 per nm² at 2.41–2.98 Å", "structure": {"cell_A": [[4.059, 4.059, 0.0], [-8.117, 4.059, 0.0], [0.0, 0.0, 56.0]], "symbols": "F La O O La F F La O O La F F La O O La F F La O O La F F La O O La F F La O O La F F La O O La F F La O O La F F La O O La F F La O O La F F La O O La F F La O O La F O Ge O O Ge O O Ge O O Ge O O Ge O O Ge O O Ge O O Ge O O Ge O O Ge O O Ge O O Ge O O Ge O O Ge O O Ge O O Ge O O Ge O O Ge O O Ge O O Ge O O Ge O O Ge O O Ge O O Ge O O Ge O O Ge O O Ge O O Ge O O Ge O O Ge O O Ge O O Ge O", "substrate_atoms": 72, "positions_from_the_learned_potential_A": [[-4.03, 4.06, 7.53], [-4.06, 6.08, 8.89], [-4.06, 4.06, 10.28], [-2.03, 6.09, 10.04], [-2.03, 4.06, 11.42], [-4.06, 4.06, 13.08], [-2.03, 6.09, 13.08], [-4.06, 6.09, 14.72], [-4.06, 4.06, 15.98], [-2.03, 6.09, 15.98], [-2.03, 4.06, 17.23], [-4.06, 4.06, 18.88], [-2.03, 6.09, 18.88], [-4.06, 6.09, 20.52], [-4.06, 4.06, 21.78], [-2.03, 6.09, 21.78], [-2.03, 4.06, 23.03], [-4.06, 4.06, 24.68], [-2.03, 6.09, 24.68], [-4.08, 6.11, 26.4], [-4.08, 4.06, 27.6], [-2.03, 6.11, 27.6], [-2.01, 4.02, 28.76], [-3.36, 6.84, 30.45], [-8.09, 4.06, 7.53], [-0.0, 2.02, 8.89], [-0.0, 0.0, 10.28], [-6.09, 6.09, 10.04], [-6.09, 4.06, 11.42], [0.0, 0.0, 13.08], [2.03, 2.03, 13.08], [-0.0, 2.03, 14.72], [0.0, 0.0, 15.98], [2.03, 2.03, 15.98], [-6.09, 4.06, 17.23], [0.0, 0.0, 18.88], [2.03, 2.03, 18.88], [-0.0, 2.03, 20.52], [0.0, 0.0, 21.78], [2.03, 2.03, 21.78], [-6.09, 4.06, 23.03], [0.0, 0.0, 24.68], [2.03, 2.03, 24.68], [0.02, 2.0, 26.35], [-8.11, 4.07, 27.65], [-6.09, 6.08, 27.66], [-6.07, 4.02, 28.9], [-0.18, 4.02, 30.43], [0.03, 4.06, 7.53], [-0.0, 6.08, 8.89], [-0.0, 4.06, 10.28], [-2.03, 2.03, 10.04], [2.02, 4.06, 11.42], [-0.0, 4.06, 13.08], [-2.03, 2.03, 13.08], [-0.0, 6.09, 14.72], [-0.0, 4.06, 15.98], [-2.03, 2.03, 15.98], [2.03, 4.06, 17.23], [-0.0, 4.06, 18.88], [-2.03, 2.03, 18.88], [-0.0, 6.09, 20.52], [-0.0, 4.06, 21.78], [-2.03, 2.03, 21.78], [2.03, 4.06, 23.03], [-0.0, 4.06, 24.68], [-2.03, 2.03, 24.68], [-4.07, 2.04, 26.3], [0.01, 4.06, 27.52], [-2.03, 2.03, 27.5], [1.95, 4.12, 28.85], [-2.2, 2.0, 30.4], [-2.04, 1.74, 48.47], [1.38, 4.4, 47.5], [-0.9, 0.6, 46.74], [0.57, 5.21, 46.07], [-3.13, 2.83, 45.28], [2.35, 3.44, 44.44], [-2.22, 1.92, 43.89], [1.44, 4.35, 43.05], [-1.01, 0.72, 42.19], [0.51, 5.28, 41.68], [-3.13, 2.83, 40.82], [2.36, 3.42, 39.96], [-2.2, 1.9, 39.46], [1.44, 4.35, 38.59], [-1.01, 0.72, 37.73], [0.51, 5.28, 37.23], [-3.13, 2.83, 36.37], [2.35, 3.44, 35.5], [-2.22, 1.92, 34.96], [1.44, 4.37, 34.13], [-0.96, 0.68, 33.25], [0.58, 5.23, 32.69], [-3.15, 2.85, 31.89], [2.43, 3.29, 31.05], [-3.05, 6.81, 48.47], [-3.69, 5.42, 47.5], [-1.91, 5.67, 46.74], [-4.5, 6.23, 46.07], [-4.14, 7.9, 45.28], [-2.72, 4.45, 44.44], [-3.23, 6.99, 43.89], [-3.64, 5.36, 43.05], [-2.03, 5.79, 42.19], [-4.56, 6.3, 41.68], [-4.14, 7.9, 40.82], [-2.71, 4.44, 39.96], [-3.22, 6.97, 39.46], [-3.64, 5.36, 38.59], [-2.03, 5.79, 37.73], [-4.56, 6.3, 37.23], [-4.14, 7.9, 36.37], [-2.72, 4.45, 35.53], [-3.23, 6.98, 34.98], [-3.62, 5.34, 34.15], [-1.99, 5.75, 33.32], [-4.51, 6.19, 32.73], [-4.09, 7.85, 31.87], [-2.7, 4.43, 31.05], [-0.01, 3.77, 48.47], [-0.65, 2.37, 47.5], [1.13, 2.63, 46.74], [-1.46, 3.19, 46.07], [-1.1, 4.86, 45.28], [0.32, 1.41, 44.44], [-0.19, 3.95, 43.89], [-0.59, 2.32, 43.05], [1.02, 2.74, 42.19], [-1.52, 3.25, 41.68], [-1.1, 4.86, 40.82], [0.33, 1.39, 39.96], [-0.17, 3.93, 39.46], [-0.59, 2.32, 38.59], [1.02, 2.74, 37.73], [-1.52, 3.25, 37.23], [-1.1, 4.86, 36.37], [0.32, 1.41, 35.51], [-0.19, 3.96, 34.97], [-0.62, 2.33, 34.14], [1.03, 2.72, 33.33], [-1.45, 3.2, 32.7], [-1.11, 4.92, 31.89], [0.64, 1.21, 30.86], [-5.08, 4.78, 48.47], [-5.72, 3.39, 47.5], [-3.94, 3.64, 46.74], [-6.53, 4.2, 46.07], [-6.17, 5.87, 45.28], [-4.75, 2.42, 44.44], [-5.26, 4.96, 43.89], [-5.67, 3.33, 43.05], [-4.06, 3.76, 42.19], [-6.59, 4.27, 41.68], [-6.17, 5.87, 40.82], [-4.74, 2.41, 39.96], [-5.25, 4.94, 39.46], [-5.67, 3.33, 38.59], [-4.06, 3.76, 37.73], [-6.59, 4.27, 37.23], [-6.17, 5.87, 36.37], [-4.75, 2.42, 35.53], [-5.26, 4.96, 34.98], [-5.65, 3.32, 34.16], [-4.0, 3.7, 33.34], [-6.51, 4.19, 32.74], [-6.24, 5.93, 32.04], [-4.72, 2.45, 31.0]], "relaxed_positions_A": [[-4.03, 4.06, 7.53], [-4.06, 6.08, 8.89], [-4.06, 4.06, 10.28], [-2.03, 6.09, 10.04], [-2.03, 4.06, 11.42], [-4.06, 4.06, 13.08], [-2.03, 6.09, 13.08], [-4.06, 6.09, 14.72], [-4.06, 4.06, 15.98], [-2.03, 6.09, 15.98], [-2.03, 4.06, 17.23], [-4.06, 4.06, 18.88], [-2.03, 6.09, 18.88], [-4.06, 6.09, 20.52], [-4.06, 4.06, 21.78], [-2.03, 6.09, 21.78], [-2.03, 4.06, 23.03], [-4.06, 4.06, 24.68], [-2.03, 6.09, 24.68], [-4.08, 6.11, 26.37], [-4.08, 4.06, 27.59], [-2.03, 6.11, 27.58], [-2.01, 4.02, 28.74], [-3.33, 6.84, 30.46], [-8.09, 4.06, 7.53], [-0.0, 2.02, 8.89], [-0.0, 0.0, 10.28], [-6.09, 6.09, 10.04], [-6.09, 4.06, 11.42], [0.0, 0.0, 13.08], [2.03, 2.03, 13.08], [0.0, 2.03, 14.72], [0.0, 0.0, 15.98], [2.03, 2.03, 15.98], [-6.09, 4.06, 17.23], [0.0, 0.0, 18.88], [2.03, 2.03, 18.88], [0.0, 2.03, 20.52], [0.0, 0.0, 21.78], [2.03, 2.03, 21.78], [-6.09, 4.06, 23.03], [0.0, 0.0, 24.68], [2.03, 2.03, 24.68], [0.02, 2.01, 26.32], [-8.11, 4.06, 27.64], [-6.09, 6.08, 27.65], [-6.08, 4.02, 28.87], [-0.17, 4.02, 30.43], [0.03, 4.06, 7.53], [-0.0, 6.08, 8.89], [-0.0, 4.06, 10.28], [-2.03, 2.03, 10.04], [2.02, 4.06, 11.42], [0.0, 4.06, 13.08], [-2.03, 2.03, 13.08], [0.0, 6.09, 14.72], [0.0, 4.06, 15.98], [-2.03, 2.03, 15.98], [2.03, 4.06, 17.23], [0.0, 4.06, 18.88], [-2.03, 2.03, 18.88], [0.0, 6.09, 20.52], [0.0, 4.06, 21.78], [-2.03, 2.03, 21.78], [2.03, 4.06, 23.03], [0.0, 4.06, 24.68], [-2.03, 2.03, 24.68], [-4.07, 2.04, 26.28], [0.0, 4.06, 27.51], [-2.03, 2.03, 27.5], [1.95, 4.12, 28.83], [-2.2, 2.0, 30.41], [-2.03, 1.73, 48.46], [1.4, 4.4, 47.49], [-0.88, 0.59, 46.73], [0.59, 5.21, 46.06], [-3.11, 2.82, 45.27], [2.36, 3.43, 44.43], [-2.2, 1.91, 43.88], [1.45, 4.34, 43.04], [-1.0, 0.71, 42.18], [0.52, 5.27, 41.67], [-3.12, 2.82, 40.81], [2.38, 3.42, 39.95], [-2.19, 1.89, 39.45], [1.45, 4.34, 38.59], [-1.0, 0.71, 37.72], [0.52, 5.27, 37.22], [-3.12, 2.82, 36.36], [2.36, 3.44, 35.5], [-2.21, 1.91, 34.97], [1.45, 4.37, 34.12], [-0.95, 0.68, 33.25], [0.59, 5.22, 32.69], [-3.14, 2.85, 31.88], [2.43, 3.29, 31.04], [-3.04, 6.8, 48.46], [-3.68, 5.41, 47.49], [-1.9, 5.66, 46.73], [-4.49, 6.22, 46.06], [-4.13, 7.89, 45.27], [-2.71, 4.45, 44.43], [-3.22, 6.98, 43.88], [-3.62, 5.36, 43.04], [-2.01, 5.78, 42.18], [-4.55, 6.29, 41.67], [-4.13, 7.9, 40.81], [-2.7, 4.43, 39.95], [-3.21, 6.97, 39.45], [-3.62, 5.36, 38.59], [-2.01, 5.78, 37.72], [-4.55, 6.29, 37.22], [-4.13, 7.9, 36.36], [-2.71, 4.44, 35.53], [-3.21, 6.97, 34.98], [-3.6, 5.33, 34.14], [-1.97, 5.75, 33.32], [-4.5, 6.19, 32.73], [-4.08, 7.84, 31.87], [-2.69, 4.43, 31.05], [0.0, 3.76, 48.46], [-0.63, 2.37, 47.49], [1.14, 2.62, 46.73], [-1.44, 3.18, 46.06], [-1.08, 4.85, 45.27], [0.33, 1.4, 44.43], [-0.17, 3.94, 43.88], [-0.58, 2.31, 43.04], [1.03, 2.74, 42.18], [-1.51, 3.24, 41.67], [-1.09, 4.85, 40.81], [0.35, 1.39, 39.95], [-0.16, 3.92, 39.45], [-0.58, 2.31, 38.59], [1.03, 2.74, 37.72], [-1.51, 3.24, 37.22], [-1.09, 4.85, 36.36], [0.32, 1.41, 35.51], [-0.17, 3.95, 34.97], [-0.61, 2.33, 34.12], [1.04, 2.72, 33.34], [-1.44, 3.2, 32.7], [-1.1, 4.92, 31.88], [0.65, 1.21, 30.87], [-5.07, 4.77, 48.46], [-5.71, 3.38, 47.49], [-3.93, 3.64, 46.73], [-6.52, 4.19, 46.06], [-6.16, 5.86, 45.27], [-4.74, 2.42, 44.43], [-5.25, 4.95, 43.88], [-5.65, 3.33, 43.04], [-4.04, 3.75, 42.18], [-6.58, 4.26, 41.67], [-6.16, 5.87, 40.81], [-4.73, 2.4, 39.95], [-5.23, 4.94, 39.45], [-5.65, 3.33, 38.59], [-4.04, 3.75, 37.72], [-6.58, 4.26, 37.22], [-6.16, 5.87, 36.36], [-4.74, 2.42, 35.53], [-5.24, 4.95, 34.98], [-5.63, 3.31, 34.15], [-3.99, 3.7, 33.34], [-6.5, 4.19, 32.74], [-6.22, 5.93, 32.03], [-4.71, 2.45, 31.0]], "largest_force_eV_per_A": 0.157}, "notes_on_the_results": {"warnings": ["LaOF's bare levels, and so the dipole, are those of its partly filled plane, and may be far from a real surface's. So may the line-up, where the crystals hardly bond.", "The joined cell has rearranged, moving an atom of F in LaOF by 3.0 Å, and another search could end elsewhere.", "The crystals have begun to react or mix, and the values include that. These atoms have lost at least half of their shortest bonds to their own crystal, and are bonded to the other: 1 F of LaOF (from La to Ge)."]}, "run_times": ["structure search with the learned potential PET-MAD and D3 (168 atoms): 673 s on 16 vCPUs (AMD EPYC).", "r²SCAN+rVV10 potentials and edges of a bulk crystal in our DFT code, 2 runs (6 atoms): 4 s each on 16 vCPUs (AMD EPYC).", "HSE06 band edges of a bulk crystal in our DFT code, 2 runs (6 atoms): 5 to 8 s each on 16 vCPUs (AMD EPYC).", "r²SCAN+rVV10 relaxation of a slab in our DFT code, 3 runs (72 to 168 atoms): 69 to 621 s each on 16 vCPUs (AMD EPYC).", "r²SCAN+rVV10 single point of a slab in our DFT code, 3 runs (72 to 168 atoms): 51 to 208 s each on 16 vCPUs (AMD EPYC)."]}